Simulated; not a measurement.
{"formula": "Ca3AgGa3Si2", "space_group": "P-62m", "property": "plasma frequency and Fermi velocity", "method": {"name": "r²SCAN", "program": "The DFT code and BoltzTraP2 26.3.1", "known_error": "In our tests on 28 metals, its plasma frequencies missed the measured ones by 13% in the median and were mostly too high, most of all in the magnets Fe and FeSn, at 1.7 and 2.6 times the measured."}, "notes": ["BoltzTraP2 interpolated the bands from 112 irreducible k-points. The sums over the Fermi surface are at 300 K, without spin–orbit coupling. The plasma frequency is Drude's, unscreened. All electrons are taken to have one mean free path λ, which isn't calculated. Correlations that make electrons heavier are left out."], "structure": {"cell": {"a": 6.948, "c": 4.41}, "sites": [["Ca", "3f", 0.4252, 0, 0], ["Ag", "1a", 0, 0, 0], ["Ga", "3g", 0.7509, 0, 0.5], ["Si", "2d", "1/3", "2/3", 0.5]], "relaxed_in": "r²SCAN", "starting_structure": "a guess, made by putting other elements into a known structure and scaling its cell"}, "values": {"plasma_frequency_eV": 3.2, "rms_fermi_velocity_1e5_m_per_s": 6.79, "resistivity_times_mean_free_path_1e-16_ohm_m2": 33.6, "lowest_plasma_frequency_eV": 3.12, "highest_plasma_frequency_eV": 3.35, "resistivity_times_mean_free_path_along_best_axis_1e-16_ohm_m2": 28.1, "resistivity_times_mean_free_path_along_worst_axis_1e-16_ohm_m2": 37.2}, "ground_state": {"method": "r²SCAN", "program": "dft", "energy_above_hull_meV_per_atom": 78, "magnetic_order": "none"}, "notes_on_the_results": {"notes": ["The plasma frequency is 3.12 eV in the ab plane and 3.35 along c, with a root mean square of 3.20. On their own k-mesh, these sums have 0.17 states per eV and atom at the Fermi level.", "The resistivity times λ is 37.2 × 10⁻¹⁶ Ω m² in the ab plane and 28.1 along c, with a harmonic mean of 33.6."]}, "run_times": {"this_property": ["r²SCAN single point with band energies, 2 runs (9 atoms, 324 k-points): 13 s (bands at 112 k-points) and 17 s (bands at 48 k-points) on 4 vCPUs (AMD EPYC).", "r²SCAN single point with band energies (9 atoms, 324 k-points, bands at 320 k-points): 18 s on 16 vCPUs (AMD EPYC).", "BoltzTraP2, band interpolation and Boltzmann transport, 2 runs (9 atoms, 5 bands): 3 s (112 irreducible k-points) and 4 s (48 irreducible k-points) on 4 vCPUs (AMD EPYC).", "Together these used 7.3 vCPU-minutes."]}}